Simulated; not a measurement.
{"material": "Fm-3m VH₂(110) on P4₂/mnm GeO₂(110)", "family": "metals on semiconductors and insulators", "design": {"substrate": "GeO2", "film": "VH2", "fit": 1}, "method": "One abrupt interface between two stoichiometric slabs in vacuum, at 0 K, with the film strained to the substrate. Indices are on the axes of each space group's standard setting. Each crystal was relaxed beforehand in r²SCAN+rVV10 in VASP. The learned potential PET-MAD ranked its faces and endings, and with D3 chose the arrangement, and but for magnetic metals and some other magnets set the film's thinning and inner displacements and each slab's far face, which DFT holds as they are. r²SCAN+rVV10 in our DFT code (PAW, 480 eV, dipole correction) relaxed up to 6 Å on each side of the interface, and the same atoms of each slab alone, for up to three pairs of endings. The values are those of the pair with the highest work of separation less the cost of its two cuts, which is the potential's less what the bare slabs gain in DFT. Band edges are those of the unstrained bulk crystals in HSE06, plus any spin–orbit shift from r²SCAN in VASP, lined up by the atoms' potentials in each slab's middle, and followed to the interface along any field there.", "check_against_measurements": {"summary": "The barriers were compared with published measurements on 249 pairs, whatever face was measured and with a pair's two barriers related by its measured gap, and were 0.45 eV off for electrons and 0.53 for holes (root mean square), with the largest misses on wide gaps. Their differences between two substrates under one metal beat predicting none, though for electrons only narrowly without the gaps of over 5 eV, but those between two metals on one substrate didn't: they were 0.44 eV off against 0.38, though 70% of those measured at 0.2 eV or more had the right sign. The works were compared with those of 62 pairs, mostly from liquid drops on ceramics or glass and then raised by 28% (the median by which the solid metals' calculated surface energies exceed their liquids' measured surface tensions), and were 0.76 J/m² too high on average, most of all on nitrides, SiC and diamond, and their differences were worse than predicting none (1.04 against 0.54 J/m²). The dipole is unchecked. Where two metals' barriers were calculated to differ by 0.65 eV or more, the measured difference was typically a third of that, so a ranking of metals is the calculation's, and may not hold in real contacts. The 25 electron barriers that were calculated at 0.6 eV or less, with 1.5 eV or more for holes, were 0.5 eV too low on average. About a fifth of the library was added after this comparison: most of its magnets, ordered alloys and semimetals, every crystal of over 24 atoms, and those with Pr, Nd or a noble gas. Eleven electron barriers with those metals, seven of them Cr's, were then 0.77 eV off, or 0.43 without Cr on BN, which was 2.2 eV too low. Three more were stopped unfinished.", "properties": {"electron barrier": {"bar": "missed, with an error in a change of substrate of 0.63 eV, against a bar of 0.40 and 1.31 for predicting no change", "least_change_taken_as_resolved": "0.65 eV"}, "hole barrier": {"bar": "missed, with an error in a change of substrate of 0.80 eV, against a bar of 0.40 and 1.71 for predicting no change", "least_change_taken_as_resolved": "0.8 eV"}}, "failed": {"a barrier's change between two metals on one substrate": "an error of 0.44 eV, against a bar of 0.40 and 0.38 for predicting no change", "work of separation": "an error in a change of 1.04 J/m², against a bar of 0.45 and 0.54 for predicting no change"}}, "known_limit": "Against measurements of liquid metals on crystals with a gap, this method's works of separation did worse than predicting no change. They are those of ideal, clean faces, and can be many times the measured ones, above all on diamond, SiC and nitrides.", "warnings": ["VH₂ is taken to have no magnetic order, and so has no spin here, whether or not r²SCAN would give it a moment.", "Nothing tests how far the two crystals would react in time, or whether this interface could be grown. Other faces, endings or oxygen contents can give very different values."], "substrate": {"formula": "GeO2", "space_group": "P4_2/mnm", "lattice_lengths_A": [4.4, 4.4, 2.875], "face": "(110)", "cells_in_the_ending": 1, "outer_planes_before_relaxing": "O, Ge₂O₂ at 1.2 Å, O at 2.4 Å", "on_the_relaxed_bare_face": "each element's outermost atom lies at a depth of 0.0 Å for O and 1.1 Å for Ge", "hse06_gap_eV": 3.75, "r2scan_rvv10_gap_without_spin_orbit_coupling_eV": 2.51, "spin_orbit_coupling_included": true, "bare_ionisation_energy_eV": 9.32, "bare_electron_affinity_eV": 5.57}, "film": {"formula": "VH2", "space_group": "Fm-3m", "lattice_lengths_A": [4.182, 4.182, 4.182], "face": "(110)", "cells_in_the_ending": 1, "outer_planes_before_relaxing": "VH₂, VH₂ at 1.5 Å, VH₂ at 3.0 Å", "on_the_relaxed_bare_face": "each element's outermost atom lies at a depth of 0.0 Å for H and 0.4 Å for V", "note": "The lattice lengths are the unstrained crystal's, and the bare levels the strained film's.", "bare_work_function_eV": 3.9}, "fit": "3 cells of VH₂(110) on 2 of GeO₂(110), with [1-10] along [001], in 35.8 Å² and 135 atoms; the film is strained by −0.8% and −2.8% in the plane and +1.0% along its normal", "values": {"electron_barrier_eV": 0.75, "hole_barrier_eV": 3.0, "work_of_separation_J_per_m2": 1.86, "shortest_distance_across_A": 1.94, "interface_dipole_eV": -2.42}, "standard_errors": {}, "definitions": {"electron_barrier_eV": "The substrate's conduction edge less the Fermi level.", "hole_barrier_eV": "The Fermi level less the substrate's valence edge.", "work_of_separation_J_per_m2": "The energy to part the interface into two relaxed slabs, with the film still strained.", "shortest_distance_across_A": "The shortest distance between an atom of the substrate and one of the film.", "interface_dipole_eV": "How far joining raises the film's levels against the substrate's, from where a common vacuum level puts them."}, "search": ["the learned potential PET-MAD, with D3's dispersion, relaxed 32 placings, and has a work of separation of 1.73 J/m² for this one", "GeO₂ ends, before relaxing and in one cell of its face, in O, Ge₂O₂ at 1.2 Å, O at 2.4 Å", "VH₂ ends, before relaxing and in one cell of its face, in VH₂, VH₂ at 1.5 Å, VH₂ at 3.0 Å"], "other_endings": [], "bonding": "shortest distance across 1.94 Å (V–O, the film's atom first); contacts within 1.17 times their covalent radii and 0.7 Å of both atoms' shortest: V–O 5.6 per nm² at 1.94 Å, V–Ge 2.8 per nm² at 2.65 Å", "structure": {"cell_A": [[2.875, 0.0, 0.0], [0.0, 12.444, 0.0], [0.0, 0.0, 43.2]], "symbols": "O Ge Ge O O O O Ge Ge O O O O Ge Ge O O O O Ge Ge O O O O Ge Ge O O O O Ge Ge O O O O Ge Ge O O O O Ge Ge O O O O Ge Ge O O O O Ge Ge O O O O Ge Ge O O O O Ge Ge O O O V H H V H H V H H V H H V H H V H H V H H V H H V H H V H H V H H V H H V H H V H H V H H V H H V H H V H H V H H V H H V H H", "substrate_atoms": 72, "positions_from_the_learned_potential_A": [[2.87, 0.0, 7.26], [2.87, 3.11, 8.64], [1.44, 12.44, 8.33], [1.44, 1.96, 8.35], [1.44, 4.26, 8.34], [0.0, 12.44, 9.7], [2.87, 3.11, 10.44], [2.87, 12.44, 11.57], [1.44, 3.11, 11.68], [1.44, 5.0, 11.63], [1.44, 1.22, 11.62], [0.0, 3.11, 12.83], [0.0, 0.0, 13.52], [0.0, 3.11, 14.73], [1.44, 0.0, 14.73], [1.44, 1.9, 14.73], [1.44, 4.32, 14.73], [0.0, 0.0, 15.94], [0.0, 3.11, 16.64], [0.0, 0.0, 17.85], [1.44, 3.11, 17.85], [1.44, 5.01, 17.85], [1.44, 1.21, 17.85], [0.0, 3.11, 19.06], [0.0, 0.0, 19.75], [2.87, 3.11, 20.93], [1.44, 12.44, 21.0], [1.44, 1.93, 21.0], [1.44, 4.35, 20.95], [0.0, 12.44, 22.21], [2.88, 3.21, 22.86], [2.87, 0.0, 24.29], [1.44, 3.09, 24.05], [1.44, 5.07, 24.17], [1.44, 1.26, 24.07], [0.0, 3.25, 25.28], [2.87, 6.22, 7.26], [2.87, 9.33, 8.64], [1.44, 6.22, 8.33], [1.44, 8.18, 8.35], [1.44, 10.48, 8.34], [0.0, 6.22, 9.7], [2.87, 9.33, 10.44], [2.87, 6.22, 11.57], [1.44, 9.33, 11.68], [1.44, 11.22, 11.63], [1.44, 7.44, 11.62], [0.0, 9.33, 12.83], [0.0, 6.22, 13.52], [0.0, 9.33, 14.73], [1.44, 6.22, 14.73], [1.44, 8.12, 14.73], [1.44, 10.54, 14.73], [0.0, 6.22, 15.94], [0.0, 9.33, 16.64], [0.0, 6.22, 17.85], [1.44, 9.33, 17.85], [1.44, 11.23, 17.85], [1.44, 7.43, 17.85], [0.0, 9.33, 19.06], [0.0, 6.22, 19.75], [2.88, 9.33, 20.93], [1.44, 6.22, 20.88], [1.44, 8.09, 20.96], [1.44, 10.51, 20.99], [0.0, 6.22, 22.12], [0.0, 9.23, 22.86], [0.0, 6.22, 23.89], [1.44, 9.36, 24.06], [1.44, 11.19, 24.08], [1.44, 7.38, 24.17], [0.0, 9.2, 25.29], [0.03, 4.14, 35.55], [1.47, 3.11, 35.94], [1.46, 1.03, 35.94], [1.45, 2.08, 34.41], [0.02, 1.09, 34.28], [0.02, 3.06, 34.27], [0.01, 4.15, 32.84], [1.45, 3.08, 32.86], [1.45, 1.08, 32.86], [1.45, 2.08, 31.37], [0.02, 1.02, 31.37], [0.01, 3.14, 31.37], [0.01, 4.17, 29.89], [1.45, 3.09, 29.89], [1.45, 1.04, 29.91], [1.45, 2.05, 28.41], [0.01, 1.02, 28.44], [0.01, 3.1, 28.46], [0.01, 4.06, 27.02], [1.44, 3.02, 26.99], [1.45, 1.07, 26.8], [0.03, 12.44, 35.55], [1.47, 11.41, 35.94], [1.46, 9.33, 35.94], [1.45, 10.37, 34.41], [0.02, 9.38, 34.28], [0.02, 11.36, 34.27], [0.01, 0.01, 32.84], [1.45, 11.37, 32.86], [1.45, 9.37, 32.86], [1.45, 10.37, 31.37], [0.02, 9.32, 31.37], [0.01, 11.43, 31.37], [0.01, 0.01, 29.92], [1.45, 11.41, 29.91], [1.45, 9.36, 29.89], [1.45, 10.41, 28.41], [0.01, 9.35, 28.46], [0.01, 11.43, 28.45], [0.01, 12.44, 27.02], [1.45, 11.36, 26.8], [1.44, 9.42, 27.0], [0.03, 8.29, 35.55], [1.47, 7.26, 35.94], [1.46, 5.18, 35.94], [1.45, 6.22, 34.41], [0.02, 5.24, 34.28], [0.02, 7.21, 34.27], [0.01, 8.3, 32.84], [1.45, 7.22, 32.86], [1.45, 5.23, 32.86], [1.45, 6.23, 31.37], [0.02, 5.17, 31.37], [0.01, 7.28, 31.37], [0.01, 8.29, 29.89], [1.45, 7.22, 29.84], [1.45, 5.23, 29.85], [1.45, 6.22, 28.27], [0.01, 5.19, 28.41], [0.01, 7.26, 28.41], [0.01, 8.38, 27.02], [1.45, 7.27, 26.77], [1.44, 5.16, 26.77]], "relaxed_positions_A": [[2.87, 0.0, 7.26], [2.87, 3.11, 8.64], [1.44, 12.44, 8.33], [1.44, 1.96, 8.35], [1.44, 4.26, 8.34], [0.0, 12.44, 9.7], [2.87, 3.11, 10.44], [2.87, 12.44, 11.57], [1.44, 3.11, 11.68], [1.44, 5.0, 11.63], [1.44, 1.22, 11.62], [0.0, 3.11, 12.83], [0.0, 0.0, 13.52], [0.0, 3.11, 14.73], [1.44, 0.0, 14.73], [1.44, 1.9, 14.73], [1.44, 4.32, 14.73], [0.0, 0.0, 15.94], [0.0, 3.11, 16.64], [0.0, 0.0, 17.85], [1.44, 3.11, 17.85], [1.44, 5.01, 17.85], [1.44, 1.21, 17.85], [0.0, 3.11, 19.06], [0.0, 0.0, 19.75], [2.88, 3.11, 20.96], [1.44, 12.44, 21.03], [1.44, 1.94, 20.99], [1.44, 4.35, 20.95], [-0.0, 12.45, 22.19], [2.88, 3.22, 22.87], [2.88, 0.0, 24.43], [1.44, 3.08, 24.08], [1.44, 5.06, 24.17], [1.44, 1.26, 24.08], [0.0, 3.25, 25.31], [2.87, 6.22, 7.26], [2.87, 9.33, 8.64], [1.44, 6.22, 8.33], [1.44, 8.18, 8.35], [1.44, 10.48, 8.34], [0.0, 6.22, 9.7], [2.87, 9.33, 10.44], [2.87, 6.22, 11.57], [1.44, 9.33, 11.68], [1.44, 11.22, 11.63], [1.44, 7.44, 11.62], [0.0, 9.33, 12.83], [0.0, 6.22, 13.52], [0.0, 9.33, 14.73], [1.44, 6.22, 14.73], [1.44, 8.12, 14.73], [1.44, 10.54, 14.73], [0.0, 6.22, 15.94], [0.0, 9.33, 16.64], [0.0, 6.22, 17.85], [1.44, 9.33, 17.85], [1.44, 11.23, 17.85], [1.44, 7.43, 17.85], [0.0, 9.33, 19.06], [0.0, 6.22, 19.75], [2.87, 9.33, 20.96], [1.44, 6.22, 20.89], [1.44, 8.09, 20.95], [1.44, 10.5, 20.99], [0.0, 6.22, 22.12], [0.0, 9.23, 22.87], [0.0, 6.22, 23.9], [1.44, 9.37, 24.08], [1.44, 11.19, 24.08], [1.44, 7.38, 24.18], [0.0, 9.19, 25.31], [0.02, 4.14, 35.7], [1.46, 3.11, 36.1], [1.46, 1.03, 36.09], [1.44, 2.07, 34.56], [0.01, 1.08, 34.43], [0.01, 3.06, 34.43], [0.01, 4.15, 33.0], [1.45, 3.07, 33.02], [1.45, 1.08, 33.02], [1.45, 2.08, 31.53], [0.01, 1.02, 31.53], [0.01, 3.13, 31.53], [0.01, 4.16, 30.04], [1.45, 3.08, 30.03], [1.45, 1.06, 30.05], [1.45, 2.04, 28.55], [0.01, 1.0, 28.54], [0.01, 3.09, 28.59], [0.0, 4.01, 27.09], [1.44, 3.0, 27.07], [1.44, 1.08, 26.91], [0.02, 12.44, 35.7], [1.46, 11.4, 36.1], [1.46, 9.32, 36.09], [1.44, 10.37, 34.56], [0.01, 9.38, 34.43], [0.01, 11.35, 34.43], [0.01, 0.0, 33.0], [1.45, 11.37, 33.02], [1.45, 9.37, 33.02], [1.45, 10.37, 31.53], [0.01, 9.31, 31.53], [0.01, 11.43, 31.53], [0.01, 0.0, 30.08], [1.45, 11.39, 30.05], [1.45, 9.36, 30.03], [1.45, 10.41, 28.55], [0.01, 9.35, 28.59], [0.01, 11.44, 28.54], [0.01, 12.44, 27.08], [1.44, 11.36, 26.91], [1.44, 9.44, 27.07], [0.02, 8.29, 35.7], [1.46, 7.25, 36.1], [1.46, 5.17, 36.09], [1.44, 6.22, 34.56], [0.01, 5.23, 34.43], [0.01, 7.21, 34.43], [0.01, 8.3, 33.0], [1.45, 7.22, 33.02], [1.45, 5.22, 33.02], [1.45, 6.22, 31.53], [0.01, 5.17, 31.53], [0.01, 7.28, 31.53], [0.01, 8.28, 30.03], [1.45, 7.19, 29.95], [1.45, 5.26, 29.95], [1.45, 6.22, 28.32], [0.01, 5.16, 28.48], [0.01, 7.28, 28.48], [0.0, 8.43, 27.09], [1.44, 7.32, 26.82], [1.44, 5.12, 26.83]], "largest_force_eV_per_A": 0.064}, "run_times": ["structure search with the learned potential PET-MAD and D3 (135 atoms): 326 s on 16 vCPUs (Intel Xeon).", "r²SCAN+rVV10 potentials and edges of a bulk crystal in our DFT code (6 atoms): 4 s on 16 vCPUs (AMD EPYC).", "HSE06 band edges of a bulk crystal in our DFT code (6 atoms): 5 s on 16 vCPUs (AMD EPYC).", "r²SCAN+rVV10 relaxation of a slab in our DFT code, 3 runs (63 to 135 atoms): 92 to 387 s each on 16 vCPUs (Intel Xeon).", "r²SCAN+rVV10 single point of a slab in our DFT code, 3 runs (63 to 135 atoms): 45 to 645 s each on 16 vCPUs (Intel Xeon)."]}